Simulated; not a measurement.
{"formula": "Fr3La(AsO4)2", "space_group": "P-3m1", "property": "orbital make-up of the electronic states", "method": {"name": "r²SCAN, with Löwdin's projections of the states", "program": "our DFT code", "known_error": "In our tests on 61 crystals, our DFT code and VASP agreed within 0.05 eV on a centre and 1 point on a share nine times in ten, but another choice of orbitals often changes a share by 10 to 60% of itself, and typically moves a centre by 0.1 eV, or by 0.3 for an early metal's d and 0.7 for a metal's p."}, "notes": ["Our DFT code projects the states on free atoms' orbitals, made orthogonal by Löwdin's method, and our own script averages over energy, so counts and shares are approximate.", "A shell's centre is the mean energy of the middle 80% of its filled states, over all its element's atoms, and its marks are the means around their 10% and 90% points. Its count includes its share of the bonds, so a formally empty shell has one too.", "What a shell has below the lowest energy that is counted, as in the 2s bands of N, O and F, is left out, so its count can be short.", "Energies are from the valence-band top, and states are counted down to −12 eV, or −17 for As 4s. A shell may have gaps between its marks, so its centre is a mean and needn't be a level. Weight in a distant band can pull a mark far out, and the centre too.", "The shares of the highest filled and the lowest empty state are means over any states that are degenerate with them. Those within 0.3 eV can differ, since a flatter band nearby can outweigh that state.", "The d shell of La is wide enough to take in part of the neighbours' states, so its weight in the filled states can be too high.", "The f shell of La is empty in the free atom, so its count is mixed in from other states, and its weight in the filled states depends much on the projection.", "The values leave out spin–orbit coupling.", "The remaining notes are on the crystal's structure and ground state.", "Nearly all the compounds of Fr from which the hull is built are copies of like elements' compounds, so a missing competing phase is likelier than usual.", "The gap in r²SCAN is typically 20 to 30% too narrow, by our tests."], "caution": "Some of these results are doubtful; see the notes after them.", "structure": {"cell": {"a": 6.202, "c": 8.795}, "sites": [["Fr", "1a", 0, 0, 0], ["Fr", "2d", "1/3", "2/3", 0.2456], ["La", "1b", 0, 0, 0.5], ["As", "2d", "1/3", "2/3", 0.7213], ["O", "2d", "1/3", "2/3", 0.9108], ["O", "6i", 0.1842, 0.8158, 0.6549]], "relaxed_in": "r²SCAN", "starting_structure": "a guess, made by putting other elements into another crystal's structure, with its cell estimated from like compounds, by learned potentials and a fit to DFT's volumes"}, "values": {"filled_shells": {"La 5d": {"electrons_per_atom": 1.2, "centre_eV": -2.83, "lower_mark_eV": -6.5, "upper_mark_eV": -0.9}, "La 4f": {"electrons_per_atom": 0.2, "centre_eV": -1.72, "lower_mark_eV": -4.7, "upper_mark_eV": -0.3}, "As 4s": {"electrons_per_atom": 0.5, "centre_eV": -7.51, "lower_mark_eV": -8.6, "upper_mark_eV": -7.0}, "As 4p": {"electrons_per_atom": 1.2, "centre_eV": -3.95, "lower_mark_eV": -5.4, "upper_mark_eV": -2.6}, "O 2p": {"electrons_per_atom": 5.0, "centre_eV": -1.6, "lower_mark_eV": -4.8, "upper_mark_eV": -0.2}}, "shares_within_0.3_eV_of_the_valence_band_top_percent": {"O 2p": 97, "the rest": 2}, "shares_within_0.3_eV_of_the_conduction_band_bottom_percent": {"O 2p": 9, "As 4s": 5, "La 5d": 3, "La 4f": 1, "As 4p": 1, "the rest": 81}, "shares_of_the_highest_filled_state_percent": {"O 2p": 98, "the rest": 2}, "shares_of_the_lowest_empty_state_percent": {"O 2p": 7, "As 4s": 5, "La 5d": 3, "As 4p": 1, "the rest": 85}}, "ground_state": {"method": "r²SCAN", "program": "our DFT code", "energy_above_hull_meV_per_atom": 0, "magnetic_order": "none"}, "notes_on_the_results": {"notes": ["The rest of the states lies in shells that aren't named, such as most elements' outer s, or in no orbital, as between the atoms. At the conduction-band bottom it is so large that the named shells are a poor description. Most metals' empty p shells aren't projected on, so their neighbours' counts and shares take in part of that weight."]}, "run_times": {"this_property": ["Our DFT code, r²SCAN single point with density of states (14 atoms, 75 k-points, 847-point k-mesh for the density of states): 28 s on 16 vCPUs (Intel Xeon)."]}}